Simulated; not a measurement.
{"title": "Diffusion of Re through V₂AlC, as an interstitial", "series": ["Guests in V₂AlC, between the sites", "Re in conducting carbides, between the sites"], "method": "Plane-wave PAW DFT in our DFT code, in a neutral periodic cell of the ideal crystal, of fixed size, at 0 K, with no zero-point energy or spin–orbit coupling. The learned potential PET-OMat-S 1.0 proposed starting structures, and gives none of the values. r²SCAN relaxed them with quicker settings: a 2×2×2 k-mesh, a smearing of 0.2 eV, coarser grids, larger cores for a host's late metals, and plane waves that fade out around 390 eV. r²SCAN's energies are single points at those structures, on a 6×6×5 mesh (interpolated from a coarser one) with that cutoff at 450 eV and a search for lower electronic and magnetic states, and are extrapolated from a smearing of 0.1 eV to none. PBEsol, RPBE and optB86b-vdW gave single points on the coarse mesh, with spin only where r²SCAN has moments and with those structures stretched to each one's own lattice, and take r²SCAN's correction for the mesh.", "search": "The potential found 26 forms and tried 78 paths between them. r²SCAN then made 33 relaxations, screened the saddles that could matter by single points, and made 20 climbing-image elastic bands, from bent starts. No saddle's vibrations were calculated. The search lets the guest push out a host atom that stays near, but adds no other defect to the ideal crystal. This is diffusion through the perfect lattice, while in a real film grain boundaries are often much faster.", "definitions": "The migration barrier is the highest saddle of the lowest path found on which the guest can travel without end, over the defect's lowest form. The highest saddle over the guest's own element is the solution energy plus the barrier. The guest comes from hexagonal close-packed Re. The host's formation energy takes its carbon from diamond. A relaxation volume is by how much the defect would swell the crystal at a fixed shape (which the bulk modulus also assumes), and directions are on the conventional cell's three axes.", "known_errors": "Interstitials' barriers in compounds haven't been checked against measurements. In tests, a final mesh 1.6 times as dense moved 9 barriers by 0.01 eV on average (0.4% of their size, and 0.03 eV at most), and 21 vacancies' formation energies by 0.03 eV on average (1.4% of their size, and 0.13 eV at most). Cells of twice the size moved 14 barriers by 0.09 eV on average (3.0% of their size, and 0.39 eV at most), and 12 vacancies' formation energies by 0.07 eV on average (2.3% of their size, and 0.29 eV at most). VASP in our DFT code's place moved 7 barriers by 0.01 eV on average (0.3% of their size, and 0.02 eV at most), and 4 vacancies' formation energies by 0.01 eV on average (0.3% of their size, and 0.02 eV at most). The search can miss a lower path or form. Of 53 routes that a test searched again, twice as hard and with other potentials, 4 ended with a saddle or a resting form over 0.1 eV lower, and 2 with one that much higher, by up to 23% of the barrier. ", "host": {"name": "V₂AlC", "structure": "layered MAX phase", "space_group": "P6_3/mmc (194)", "r²SCAN lattice constants, Å": [2.886, 2.886, 13.119], "r²SCAN bulk modulus, GPa": 185, "supercell": "128 sites, at least 11.54 Å from their images", "formation energy, eV per atom": {"r²SCAN": -0.62, "PBEsol": -0.58, "RPBE": -0.56, "optB86b-vdW": -0.57}}, "values": {"migration barrier, eV": {"r²SCAN": 0.77, "PBEsol": 0.72, "RPBE": 0.67, "optB86b-vdW": 0.69}, "solution energy, eV": {"r²SCAN": 4.12, "PBEsol": 4.23, "RPBE": 3.92, "optB86b-vdW": 3.97}, "highest saddle over the guest's own element, eV": {"r²SCAN": 4.89, "PBEsol": 4.96, "RPBE": 4.59, "optB86b-vdW": 4.67}, "directions": "That barrier is for travel within the (0 0 1) plane or any equivalent.", "migration barrier in all three dimensions (an upper bound), eV": {"r²SCAN": 5.06, "PBEsol": 4.87, "RPBE": 4.7, "optB86b-vdW": 4.82}, "agreement": "r²SCAN, PBEsol, RPBE and optB86b-vdW put the migration barrier from 0.67 to 0.77 eV, a spread of 13% of r²SCAN's value."}, "rates": {"about": "Each is log₁₀ of a rate in s⁻¹, as ν exp(−E/kT) with that functional's energy. ν is 3.3 THz, the frequency in a sine-shaped well of the limiting hop's r²SCAN height, length and mass. That leaves out the entropy and the number of equivalent hops, which can add two or more decades, and an error of 0.1 eV is 0.75 decades at 400 °C.", "one interstitial's passages over the highest saddle": {"100 °C": {"r²SCAN": 2.1, "PBEsol": 2.7, "RPBE": 3.5, "optB86b-vdW": 3.1}, "400 °C": {"r²SCAN": 6.8, "PBEsol": 7.1, "RPBE": 7.5, "optB86b-vdW": 7.3}, "800 °C": {"r²SCAN": 8.9, "PBEsol": 9.1, "RPBE": 9.4, "optB86b-vdW": 9.3}}}, "the lowest form, in r²SCAN": {"form": "The guest lies off the sites, 0.89 Å from the nearest. Empty or shared site: Al (0.9 Å from the guest). An atom of Al (2.3 Å from the guest) lies off the sites, 2.26 Å from an atom of Al.", "guest's nearest atoms' distances, Å": {"Al": [2.29, 2.37, 2.51, 2.67], "V": [2.49, 2.49, 2.72, 2.73]}, "guest's moment, μB": 0.0, "relaxation volume, Å³": 17.8, "atoms around the guest (x y z from it, Å)": "Al 1.55 -1.68 0.00; Al -1.41 1.90 0.00; V -1.23 0.01 2.17; V -1.22 0.01 -2.17; Al 1.81 1.74 0.00; Al -2.54 -0.82 0.00; V 1.69 -0.01 2.14; V 1.69 -0.01 -2.14; V 0.23 2.44 -2.13; V 0.23 2.44 2.12; V 0.24 -2.53 2.12; V 0.25 -2.53 -2.13; C 0.25 0.80 -3.29; C 0.25 0.80 3.29"}, "the highest saddle, in r²SCAN": {"on a hop in which": "an atom of Al moves 1.29 Å, an atom of Al moves 1.29 Å and the guest moves 1.16 Å", "guest's nearest atoms' distances, Å": {"Al": [2.3, 2.3, 2.51, 2.64], "V": [2.44, 2.44, 2.97, 2.97, 2.97, 2.97]}, "guest's moment, μB": 0.0, "relaxation volume, Å³": 19.6, "atoms around the guest (x y z from it, Å)": "Al -1.01 -2.07 0.00; Al 1.28 1.91 0.00; V -0.94 0.54 -2.19; V -0.94 0.55 2.19; Al 2.17 -1.26 0.00; Al -2.28 1.32 0.00; V 0.56 -1.97 -2.15; V 0.56 -1.96 2.15; V 1.98 0.50 -2.15; V 1.98 0.50 2.15; C 0.53 -0.30 -3.29; C 0.53 -0.30 3.29"}, "path": {"about": "Energies here are r²SCAN's with the quicker settings, over form A, which is the lowest with the final ones. These hops can be repeated without end, and each round advances the guest by 2.5 Å along [2 1 0] on average.", "forms": {"A": {"energy, eV": 0.0, "form": "The guest lies off the sites, 0.89 Å from the nearest. Empty or shared site: Al (0.9 Å from the guest). An atom of Al (2.3 Å from the guest) lies off the sites, 2.26 Å from an atom of Al."}, "B": {"energy, eV": 0.57, "form": "The guest is on a site of Al, 0.14 Å from its centre. An atom of Al (3.5 Å from the guest) lies off the sites, 2.24 Å from an atom of Al."}}, "hops": [{"from": "A", "to": "B", "in which": "an atom of Al moves 1.33 Å and an atom of Al moves 1.29 Å", "top, eV": 0.62}, {"from": "B", "to": "A", "in which": "an atom of Al moves 1.33 Å and an atom of Al moves 1.29 Å", "top, eV": 0.62}, {"from": "A", "to": "A", "in which": "an atom of Al moves 1.29 Å, an atom of Al moves 1.29 Å and the guest moves 1.16 Å", "top, eV": 0.78}, {"from": "A", "to": "A", "in which": "the guest moves 1.25 Å", "top, eV": 0.56}]}, "run_times": ["r²SCAN relaxation of the perfect supercell, in our DFT code (128 atoms): 65 s on 16 vCPUs (AMD EPYC).", "r²SCAN single points at the full cutoff, on the fine mesh with a search for lower electronic states, and on the coarse mesh, in our DFT code (128 atoms): 1,076 s on 16 vCPUs (AMD EPYC).", "single points in PBEsol, RPBE, optB86b-vdW, in our DFT code (128 atoms): 137 s on 8 vCPUs (AMD EPYC).", "relaxations of a reference crystal or molecule in each functional, in our DFT code, 10 runs (1 to 8 atoms): 5 to 43 s each on 8 vCPUs (AMD EPYC).", "a search for forms and paths with the learned potential PET-OMat-S 1.0, which only proposes structures (129 atoms): 5,659 s on 8 vCPUs (AMD EPYC).", "a stretch of the search for the lowest path, which is many r²SCAN relaxations and elastic bands, in our DFT code (129 atoms): 607 s on one H100.", "r²SCAN single points at the full cutoff, on the fine mesh with a search for lower electronic states, and on the coarse mesh, in our DFT code, 8 runs (129 atoms): 57 to 86 s each on one H100.", "single points in PBEsol, RPBE, optB86b-vdW, in our DFT code (129 atoms): 46 s on one H100."]}